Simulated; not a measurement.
{"material": "amorphous Ge₂₁S₅₆.₉Se₂₂.₁", "family": "chalcogenide glasses", "design": {"Ge": 21, "As": 0, "Sb": 0, "Si": 0, "Ga": 0, "chalcogens": {"S": 72, "Se": 28}}, "nominal_atomic_percent": {"Ge": 21, "S": 56.88, "Se": 22.12}, "method": "One small cell of this glass, which a learned potential quenched from the melt. r²SCAN-D3 in the DFT code relaxed the atoms without spin, in a cell whose volume the potential had set, and HSE06 was run on the result. A gap lies between a cell's highest filled and lowest empty levels at Γ. The gap without tail states leaves about four orbitals per hundred atoms out of each band. The formation energy is from the elements' crystals, with no correction. The quench is many orders of magnitude faster than any real melt's, and the glass has no hydrogen or pores, so a deposited film may be denser or lighter. This composition may crystallise or unmix when it is really melted. In tests r²SCAN-D3 lowered the potential's resting cells by 20 to 75 meV/atom, so the potential's structures are approximate.", "check_against_measurements": "None of these values has been checked against measurements.", "atoms_in_the_cell": {"Ge": 17, "S": 46, "Se": 18}, "shows_crystalline_order": false, "formation_energy_ev_per_atom": -0.141, "r2scan_gap_ev": 1.174, "r2scan_gap_without_tail_states_ev": 2.242, "hse06_gap_ev": 1.648, "hse06_gap_without_tail_states_ev": 2.941, "relaxation": {"converged": true, "steps": 49, "energy_change_ev": -2.923, "largest_force_left_ev_per_angstrom": 0.053}, "structure_from_the_learned_potential": {"cubic_cell_side_angstrom": 13.597, "positions_angstrom": {"Ge": [[5.839, 10.522, 0.957], [12.488, 3.914, 8.626], [11.064, 5.514, 6.285], [3.096, 6.974, 8.174], [0.671, 9.707, 5.383], [3.338, 11.745, 12.497], [5.676, 9.21, 7.751], [5.938, 12.303, 3.386], [7.76, 3.924, 1.398], [12.381, 7.49, 3.636], [11.933, 6.247, 0.281], [9.103, 4.052, 8.905], [4.842, 1.518, 5.38], [4.669, 3.802, 2.804], [7.377, 11.839, 6.473], [9.586, 5.161, 12.322], [6.785, 1.506, 7.673]], "S": [[2.77, 13.165, 0.569], [5.267, 11.144, 6.709], [3.55, 3.172, 4.629], [12.096, 6.062, 8.175], [7.974, 3.667, 12.775], [9.763, 6.824, 0.25], [4.109, 9.832, 13.347], [3.892, 6.331, 10.17], [5.487, 5.81, 3.364], [4.718, 7.475, 6.725], [12.692, 12.618, 5.645], [8.713, 10.021, 6.563], [0.714, 13.133, 0.528], [12.693, 5.696, 2.324], [9.14, 4.455, 6.703], [9.724, 9.669, 2.903], [2.377, 3.77, 8.756], [6.957, 2.258, 5.565], [7.185, 2.96, 9.329], [9.768, 3.505, 2.338], [4.251, 4.133, 13.096], [3.098, 3.935, 1.176], [5.435, 7.648, 10.515], [9.169, 10.789, 1.352], [11.721, 4.46, 12.53], [12.241, 8.221, 11.071], [1.446, 8.478, 8.491], [4.581, 1.092, 7.562], [12.951, 2.692, 6.783], [5.568, 10.108, 3.151], [12.277, 10.613, 5.946], [4.862, 9.502, 9.827], [0.916, 9.57, 1.913], [0.072, 1.428, 0.793], [7.839, 12.71, 4.466], [4.141, 13.355, 4.18], [4.749, 12.689, 11.01], [10.856, 9.664, 11.521], [2.103, 5.16, 7.287], [1.61, 10.953, 11.326], [6.277, 2.41, 2.132], [7.874, 8.821, 8.022], [10.165, 1.645, 1.514], [8.003, 13.264, 8.101], [10.807, 2.777, 9.581], [0.549, 7.52, 5.016]], "Se": [[5.388, 0.982, 11.942], [7.082, 6.152, 1.879], [0.703, 3.894, 10.186], [2.135, 10.141, 7.22], [10.975, 13.391, 4.577], [12.09, 9.496, 2.368], [0.875, 12.799, 10.397], [10.425, 7.343, 4.959], [11.929, 11.254, 12.651], [3.58, 2.477, 11.749], [12.059, 1.074, 2.548], [7.815, 9.527, 0.092], [13.4, 7.867, 12.925], [8.997, 6.049, 10.191], [1.59, 10.882, 3.507], [6.102, 12.867, 1.088], [12.192, 12.893, 11.001], [12.563, 4.067, 5.106]]}}, "structure_relaxed_by_dft": {"cubic_cell_side_angstrom": 13.597, "positions_angstrom": {"Ge": [[5.561, 10.538, 0.867], [12.603, 3.983, 8.362], [10.853, 5.255, 5.963], [3.454, 7.222, 8.324], [0.896, 9.46, 4.862], [3.025, 12.267, 12.824], [6.355, 9.061, 8.374], [5.844, 12.036, 3.462], [7.921, 3.761, 1.557], [12.407, 7.282, 3.182], [11.847, 6.301, 13.482], [9.039, 4.096, 8.661], [4.948, 1.322, 5.431], [4.745, 3.744, 2.966], [7.676, 11.642, 6.565], [9.48, 5.041, 12.217], [6.984, 1.346, 7.55]], "S": [[2.832, 0.155, 0.944], [5.705, 10.906, 7.284], [3.569, 2.908, 4.676], [12.019, 6.026, 7.686], [8.054, 3.479, 12.925], [9.651, 6.752, 0.061], [3.686, 10.164, 13.346], [3.291, 7.017, 10.559], [5.912, 5.424, 3.847], [5.55, 7.144, 7.565], [12.899, 12.246, 5.865], [9.035, 9.87, 6.551], [0.843, 0.386, 1.374], [12.955, 5.683, 1.697], [8.735, 4.893, 6.617], [9.21, 9.268, 2.685], [2.394, 4.028, 8.551], [7.063, 2.002, 5.412], [7.264, 2.856, 9.155], [9.808, 3.093, 2.583], [4.402, 4.529, 13.336], [3.206, 4.274, 1.417], [5.256, 7.421, 11.045], [8.8, 10.5, 1.242], [11.649, 4.466, 12.209], [11.516, 8.394, 10.759], [2.537, 9.24, 8.053], [4.788, 0.911, 7.623], [13.529, 3.023, 6.57], [5.32, 9.913, 3.016], [12.728, 10.184, 6.048], [5.622, 9.356, 10.483], [0.556, 9.538, 1.435], [0.058, 1.862, 0.186], [7.81, 12.294, 4.441], [4.157, 13.047, 4.46], [4.334, 13.166, 11.208], [10.391, 10.211, 11.232], [2.329, 5.59, 7.244], [1.148, 11.673, 11.751], [6.245, 2.351, 2.064], [8.605, 9.058, 8.394], [9.438, 0.992, 2.336], [8.403, 13.26, 7.943], [10.818, 2.808, 9.051], [0.623, 7.289, 4.47]], "Se": [[5.473, 1.25, 11.992], [7.217, 5.96, 2.144], [0.702, 4.244, 10.0], [2.977, 9.686, 5.931], [11.072, 13.033, 5.039], [12.002, 9.348, 2.109], [0.548, 13.564, 10.788], [10.362, 6.837, 4.302], [10.789, 11.025, 13.103], [3.981, 3.124, 11.739], [11.232, 13.451, 2.579], [7.39, 9.549, 13.313], [13.003, 8.048, 12.273], [8.754, 5.914, 10.153], [1.383, 10.853, 3.0], [6.099, 12.804, 1.22], [12.502, 0.772, 12.225], [11.722, 3.131, 5.283]]}}, "run_times": ["a learned potential's quench at 0.5 K/ps in LAMMPS, 4 melts to a run, 4 runs (399 to 401 atoms): 7,916 to 8,011 s each on 4 vCPUs (AMD EPYC).", "a learned potential's quench of 6 small cells in LAMMPS (81 atoms): 203 s on 4 vCPUs (AMD EPYC).", "r²SCAN-D3 relaxation, 6 runs (81 atoms): 170 to 583 s each on 16 vCPUs (AMD EPYC, Intel Xeon).", "r²SCAN-D3 single point, 6 runs (81 atoms): 9 to 18 s each on 16 vCPUs (AMD EPYC).", "HSE06 single point, 6 runs (81 atoms): 23 to 73 s each on 16 vCPUs (AMD EPYC, Intel Xeon)."]}